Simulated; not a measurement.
{"series": "Selective deposition: RuO₄ [ruthenium tetroxide] on a layer of HCOOH [formic acid] on each surface", "what_changes": "the surface", "about": "These values are gathered from the members' own records, and the series may have further members that aren't given here. A pair of members is compared in the methods that have both. The methods disagree on it if two put it in opposite orders, each by more than any stated margin, and it's otherwise too close to tell if one is within that margin. Signs are counted likewise. A percentage is null where the mean size is within the margin. Agreement between methods doesn't show that they're right.", "quantities": [{"quantity": "the whole precursor's adsorption energy on the full layer, in eV", "methods_and_checks": ["Plane-wave PAW DFT on slabs in the DFT code. Learned potentials proposed the structures, r²SCAN+rVV10 converged them, and any other method is a single point on those. Energies have no zero-point terms. Each member has the fastest of its searched reactions, by transition-state theory at 250 °C and 10 Pa, so the sort can change along the series. A product can fall back until its by-product leaves, or until a further step uses it up, which is assumed to take a second. An H atom that splits off an arriving molecule on a metal is assumed not to return. The layer is one packing in a small periodic cell, on an ideal slab, and a missing molecule repeats in every cell. A real layer has a range of gaps, and boundaries and dirt, and can spread aside to make room. A co-reactant can also change it, as by hydrolysing a silane's remaining ligands. So these numbers don't say whether a real film grows. No barrier in a layer has been checked against a measurement. Forty cases on layers were searched again, from another seed and with twice the effort. In r²SCAN+rVV10, 76 bound states moved by 0.06 eV on average (5% of the binding), and three were lower by 0.2 to 0.9 eV. 126 reactions' tops moved by 0.15 eV (13% of their mean distance from the gas's level): 12 were lower by 0.2 to 1.3 eV, and 14 higher by 0.2 to 1.0. So the fastest rate at 250 °C moved over a hundredfold on 17 of 75 faces. Both searches share their potentials and their rules for sites, and can miss the same path. These are calculated steps on ideal slabs, and no forecast of whether or where a film grows, even where the methods agree. A rule that we built on such steps called 22 of 50 published cases of selective deposition rightly (44%), where always saying “no selectivity” gets 25."], "members": [{"member": "amorphous SiO₂ with 4.1 OH per nm²", "r²SCAN+rVV10": -0.73, "rev-vdW-DF2": -0.49, "optB88-vdW": -0.75, "HSE06-D3(BJ)": -0.69, "ωB97M-V": -0.68}, {"member": "amorphous Si₃N₄ with 4.3 NH₂ and 4.3 NH per nm²", "r²SCAN+rVV10": -0.53, "rev-vdW-DF2": -0.44, "optB88-vdW": -0.6, "HSE06-D3(BJ)": -0.51}, {"member": "bare Cu(111)", "r²SCAN+rVV10": -1.59, "rev-vdW-DF2": -0.9, "optB88-vdW": -1.1}, {"member": "bare Ru(0001)", "r²SCAN+rVV10": -1.58, "rev-vdW-DF2": -1.09, "optB88-vdW": -1.23}, {"member": "bare TiN(100)", "note": "It's held by a transfer of charge, with no bond, and so this depends on its coverage.", "r²SCAN+rVV10": -0.96, "rev-vdW-DF2": -0.74, "optB88-vdW": -0.89}, {"member": "methylated amorphous SiO₂ (a model of SiOCH), with 2.8 Si–CH₃ and 1.4 OH per nm²", "r²SCAN+rVV10": -0.56, "rev-vdW-DF2": -0.39, "optB88-vdW": -0.62, "HSE06-D3(BJ)": -0.6, "ωB97M-V": -0.54}], "agreement": {"margin": 0.1, "all methods": {"on_each_member's_sign": {"agree": 6, "disagree": 0}, "on_each_pair's_order": {"agree": 11, "disagree": 0, "too_close_to_tell": 4}}, "rev-vdW-DF2 against r²SCAN+rVV10": {"on_each_member's_sign": {"agree": 6, "disagree": 0}, "on_each_pair's_order": {"agree": 11, "disagree": 0, "too_close_to_tell": 4}, "mean_difference": 0.317, "mean_absolute_difference_as_percent_of_the_mean_size": 31.9, "mean_absolute_difference_in_changes_between_members_as_percent_of_their_mean_size": 46.3}, "optB88-vdW against r²SCAN+rVV10": {"on_each_member's_sign": {"agree": 6, "disagree": 0}, "on_each_pair's_order": {"agree": 13, "disagree": 0, "too_close_to_tell": 2}, "mean_difference": 0.127, "mean_absolute_difference_as_percent_of_the_mean_size": 17.8, "mean_absolute_difference_in_changes_between_members_as_percent_of_their_mean_size": 48.0}, "HSE06-D3(BJ) against r²SCAN+rVV10": {"on_each_member's_sign": {"agree": 3, "disagree": 0}, "on_each_pair's_order": {"agree": 1, "disagree": 0, "too_close_to_tell": 2}, "mean_difference": 0.00667, "mean_absolute_difference_as_percent_of_the_mean_size": 5.5, "mean_absolute_difference_in_changes_between_members_as_percent_of_their_mean_size": 40.0}, "ωB97M-V against r²SCAN+rVV10": {"on_each_member's_sign": {"agree": 2, "disagree": 0}, "on_each_pair's_order": {"agree": 1, "disagree": 0}, "mean_difference": 0.035, "mean_absolute_difference_as_percent_of_the_mean_size": 5.4, "mean_absolute_difference_in_changes_between_members_as_percent_of_their_mean_size": 17.6}}}, {"quantity": "the energy of the fastest reaction's top on the full layer, from the reactants, in eV", "methods_and_checks": ["Plane-wave PAW DFT on slabs in the DFT code. Learned potentials proposed the structures, r²SCAN+rVV10 converged them, and any other method is a single point on those. Energies have no zero-point terms. Each member has the fastest of its searched reactions, by transition-state theory at 250 °C and 10 Pa, so the sort can change along the series. A product can fall back until its by-product leaves, or until a further step uses it up, which is assumed to take a second. An H atom that splits off an arriving molecule on a metal is assumed not to return. The layer is one packing in a small periodic cell, on an ideal slab, and a missing molecule repeats in every cell. A real layer has a range of gaps, and boundaries and dirt, and can spread aside to make room. A co-reactant can also change it, as by hydrolysing a silane's remaining ligands. So these numbers don't say whether a real film grows. No barrier in a layer has been checked against a measurement. Forty cases on layers were searched again, from another seed and with twice the effort. In r²SCAN+rVV10, 76 bound states moved by 0.06 eV on average (5% of the binding), and three were lower by 0.2 to 0.9 eV. 126 reactions' tops moved by 0.15 eV (13% of their mean distance from the gas's level): 12 were lower by 0.2 to 1.3 eV, and 14 higher by 0.2 to 1.0. So the fastest rate at 250 °C moved over a hundredfold on 17 of 75 faces. Both searches share their potentials and their rules for sites, and can miss the same path. These are calculated steps on ideal slabs, and no forecast of whether or where a film grows, even where the methods agree. A rule that we built on such steps called 22 of 50 published cases of selective deposition rightly (44%), where always saying “no selectivity” gets 25."], "members": [{"member": "amorphous SiO₂ with 4.1 OH per nm²", "note": "[CO₂]H* + RuO₄ → [CO₂]ORuO₂(OH)*, where the inhibitor's group is in square brackets.", "r²SCAN+rVV10": 0.09, "rev-vdW-DF2": 0.26, "optB88-vdW": 0.13, "HSE06-D3(BJ)": 0.23, "ωB97M-V": 0.48}, {"member": "amorphous Si₃N₄ with 4.3 NH₂ and 4.3 NH per nm²", "note": "[CO₂]H* + RuO₄ → [CO₂]ORuO₂(OH)*, where the inhibitor's group is in square brackets.", "r²SCAN+rVV10": 0.16, "rev-vdW-DF2": 0.32, "optB88-vdW": 0.21, "HSE06-D3(BJ)": 0.3}, {"member": "bare Cu(111)", "note": "[CO₂]H* + RuO₄ → [CO₂]ORuO₂(OH)*, where the inhibitor's group is in square brackets.", "r²SCAN+rVV10": -0.35, "rev-vdW-DF2": 0.09, "optB88-vdW": -0.06}, {"member": "bare Ru(0001)", "note": "[CO₂]H* + RuO₄ → [CO₂]ORuO₂(OH)*, where the inhibitor's group is in square brackets.", "r²SCAN+rVV10": -0.51, "rev-vdW-DF2": -0.02, "optB88-vdW": -0.09}, {"member": "bare TiN(100)", "note": "[CO₂]H* + RuO₄ → [CO₂]ORuO₂(OH)*, where the inhibitor's group is in square brackets.", "r²SCAN+rVV10": -0.52, "rev-vdW-DF2": -0.11, "optB88-vdW": -0.23}, {"member": "methylated amorphous SiO₂ (a model of SiOCH), with 2.8 Si–CH₃ and 1.4 OH per nm²", "note": "[CO₂]H* + RuO₄ → [CO₂]ORuO₂(OH)*, where the inhibitor's group is in square brackets.", "r²SCAN+rVV10": 0.34, "rev-vdW-DF2": 0.37, "optB88-vdW": 0.26, "HSE06-D3(BJ)": 0.3, "ωB97M-V": 0.65}], "agreement": {"margin": 0.1, "all methods": {"on_each_member's_sign": {"agree": 3, "disagree": 0, "too_close_to_tell": 3}, "on_each_pair's_order": {"agree": 10, "disagree": 0, "too_close_to_tell": 5}}, "rev-vdW-DF2 against r²SCAN+rVV10": {"on_each_member's_sign": {"agree": 3, "disagree": 0, "too_close_to_tell": 3}, "on_each_pair's_order": {"agree": 12, "disagree": 0, "too_close_to_tell": 3}, "mean_difference": 0.283, "mean_absolute_difference_as_percent_of_the_mean_size": 86.3, "mean_absolute_difference_in_changes_between_members_as_percent_of_their_mean_size": 50.1}, "optB88-vdW against r²SCAN+rVV10": {"on_each_member's_sign": {"agree": 3, "disagree": 0, "too_close_to_tell": 3}, "on_each_pair's_order": {"agree": 11, "disagree": 0, "too_close_to_tell": 4}, "mean_difference": 0.168, "mean_absolute_difference_as_percent_of_the_mean_size": 59.4, "mean_absolute_difference_in_changes_between_members_as_percent_of_their_mean_size": 51.7}, "HSE06-D3(BJ) against r²SCAN+rVV10": {"on_each_member's_sign": {"agree": 2, "disagree": 0, "too_close_to_tell": 1}, "on_each_pair's_order": {"agree": 0, "disagree": 0, "too_close_to_tell": 3}, "mean_difference": 0.08, "mean_absolute_difference_as_percent_of_the_mean_size": 54.2, "mean_absolute_difference_in_changes_between_members_as_percent_of_their_mean_size": 72.0}, "ωB97M-V against r²SCAN+rVV10": {"on_each_member's_sign": {"agree": 1, "disagree": 0, "too_close_to_tell": 1}, "on_each_pair's_order": {"agree": 1, "disagree": 0}, "mean_difference": 0.35, "mean_absolute_difference_as_percent_of_the_mean_size": 162.8, "mean_absolute_difference_in_changes_between_members_as_percent_of_their_mean_size": 32.0}}}, {"quantity": "the whole precursor's adsorption energy on the layer with one molecule missing, in eV", "methods_and_checks": ["Plane-wave PAW DFT on slabs in the DFT code. Learned potentials proposed the structures, r²SCAN+rVV10 converged them, and any other method is a single point on those. Energies have no zero-point terms. Each member has the fastest of its searched reactions, by transition-state theory at 250 °C and 10 Pa, so the sort can change along the series. A product can fall back until its by-product leaves, or until a further step uses it up, which is assumed to take a second. An H atom that splits off an arriving molecule on a metal is assumed not to return. The layer is one packing in a small periodic cell, on an ideal slab, and a missing molecule repeats in every cell. A real layer has a range of gaps, and boundaries and dirt, and can spread aside to make room. A co-reactant can also change it, as by hydrolysing a silane's remaining ligands. So these numbers don't say whether a real film grows. No barrier in a layer has been checked against a measurement. Forty cases on layers were searched again, from another seed and with twice the effort. In r²SCAN+rVV10, 76 bound states moved by 0.06 eV on average (5% of the binding), and three were lower by 0.2 to 0.9 eV. 126 reactions' tops moved by 0.15 eV (13% of their mean distance from the gas's level): 12 were lower by 0.2 to 1.3 eV, and 14 higher by 0.2 to 1.0. So the fastest rate at 250 °C moved over a hundredfold on 17 of 75 faces. Both searches share their potentials and their rules for sites, and can miss the same path. These are calculated steps on ideal slabs, and no forecast of whether or where a film grows, even where the methods agree. A rule that we built on such steps called 22 of 50 published cases of selective deposition rightly (44%), where always saying “no selectivity” gets 25."], "members": [{"member": "amorphous SiO₂ with 4.1 OH per nm²", "r²SCAN+rVV10": -0.72, "rev-vdW-DF2": -0.49, "optB88-vdW": -0.75, "HSE06-D3(BJ)": -0.71}, {"member": "amorphous Si₃N₄ with 4.3 NH₂ and 4.3 NH per nm²", "r²SCAN+rVV10": -0.67, "rev-vdW-DF2": -0.52, "optB88-vdW": -0.7, "HSE06-D3(BJ)": -0.61}, {"member": "bare Cu(111)", "r²SCAN+rVV10": -2.51, "rev-vdW-DF2": -1.74, "optB88-vdW": -1.91}, {"member": "bare Ru(0001)", "r²SCAN+rVV10": -2.61, "rev-vdW-DF2": -2.12, "optB88-vdW": -2.23}, {"member": "bare TiN(100)", "r²SCAN+rVV10": -4.77, "rev-vdW-DF2": -3.78, "optB88-vdW": -4.17}, {"member": "methylated amorphous SiO₂ (a model of SiOCH), with 2.8 Si–CH₃ and 1.4 OH per nm²", "r²SCAN+rVV10": -0.58, "rev-vdW-DF2": -0.43, "optB88-vdW": -0.66, "HSE06-D3(BJ)": -0.64, "ωB97M-V": -0.56}], "agreement": {"margin": 0.1, "all methods": {"on_each_member's_sign": {"agree": 6, "disagree": 0}, "on_each_pair's_order": {"agree": 11, "disagree": 0, "too_close_to_tell": 4}}, "rev-vdW-DF2 against r²SCAN+rVV10": {"on_each_member's_sign": {"agree": 6, "disagree": 0}, "on_each_pair's_order": {"agree": 11, "disagree": 0, "too_close_to_tell": 4}, "mean_difference": 0.463, "mean_absolute_difference_as_percent_of_the_mean_size": 23.4, "mean_absolute_difference_in_changes_between_members_as_percent_of_their_mean_size": 22.1}, "optB88-vdW against r²SCAN+rVV10": {"on_each_member's_sign": {"agree": 6, "disagree": 0}, "on_each_pair's_order": {"agree": 11, "disagree": 0, "too_close_to_tell": 4}, "mean_difference": 0.24, "mean_absolute_difference_as_percent_of_the_mean_size": 14.5, "mean_absolute_difference_in_changes_between_members_as_percent_of_their_mean_size": 20.0}, "HSE06-D3(BJ) against r²SCAN+rVV10": {"on_each_member's_sign": {"agree": 3, "disagree": 0}, "on_each_pair's_order": {"agree": 0, "disagree": 0, "too_close_to_tell": 3}, "mean_difference": 0.00333, "mean_absolute_difference_as_percent_of_the_mean_size": 6.6, "mean_absolute_difference_in_changes_between_members_as_percent_of_their_mean_size": null}}}, {"quantity": "the energy of the fastest reaction's top on the layer with one molecule missing, from the reactants, in eV", "methods_and_checks": ["Plane-wave PAW DFT on slabs in the DFT code. Learned potentials proposed the structures, r²SCAN+rVV10 converged them, and any other method is a single point on those. Energies have no zero-point terms. Each member has the fastest of its searched reactions, by transition-state theory at 250 °C and 10 Pa, so the sort can change along the series. A product can fall back until its by-product leaves, or until a further step uses it up, which is assumed to take a second. An H atom that splits off an arriving molecule on a metal is assumed not to return. The layer is one packing in a small periodic cell, on an ideal slab, and a missing molecule repeats in every cell. A real layer has a range of gaps, and boundaries and dirt, and can spread aside to make room. A co-reactant can also change it, as by hydrolysing a silane's remaining ligands. So these numbers don't say whether a real film grows. No barrier in a layer has been checked against a measurement. Forty cases on layers were searched again, from another seed and with twice the effort. In r²SCAN+rVV10, 76 bound states moved by 0.06 eV on average (5% of the binding), and three were lower by 0.2 to 0.9 eV. 126 reactions' tops moved by 0.15 eV (13% of their mean distance from the gas's level): 12 were lower by 0.2 to 1.3 eV, and 14 higher by 0.2 to 1.0. So the fastest rate at 250 °C moved over a hundredfold on 17 of 75 faces. Both searches share their potentials and their rules for sites, and can miss the same path. These are calculated steps on ideal slabs, and no forecast of whether or where a film grows, even where the methods agree. A rule that we built on such steps called 22 of 50 published cases of selective deposition rightly (44%), where always saying “no selectivity” gets 25."], "members": [{"member": "amorphous SiO₂ with 4.1 OH per nm²", "note": "[CO₂]H* + RuO₄ → [CO₂]ORuO₂(OH)*, where the inhibitor's group is in square brackets.", "r²SCAN+rVV10": 0.19, "rev-vdW-DF2": 0.28, "optB88-vdW": 0.11, "HSE06-D3(BJ)": 0.16}, {"member": "amorphous Si₃N₄ with 4.3 NH₂ and 4.3 NH per nm²", "note": "[CO₂]H* + RuO₄ → [CO₂]ORuO₂(OH)*, where the inhibitor's group is in square brackets.", "r²SCAN+rVV10": 0.12, "rev-vdW-DF2": 0.17, "optB88-vdW": 0.07, "HSE06-D3(BJ)": 0.15}, {"member": "bare Cu(111)", "note": "RuO₄ → RuO₃* + O*. Its top is a constrained structure, and no saddle. Somewhere on its path inhibitors have moved across the face, with no barrier calculated for that.", "r²SCAN+rVV10": -1.71, "rev-vdW-DF2": -0.79, "optB88-vdW": -0.92}, {"member": "bare Ru(0001)", "note": "RuO₄ → RuO₃* + O*. The single point of the reaction's top lies 0.10 eV below the run that made its structure, so the two are probably in different electronic states. Somewhere on its path inhibitors have moved across the face, with no barrier calculated for that.", "r²SCAN+rVV10": -1.74, "rev-vdW-DF2": -1.11, "optB88-vdW": -1.17}, {"member": "bare TiN(100)", "note": "RuO₄ → RuO₃* + O*.", "r²SCAN+rVV10": -4.09, "rev-vdW-DF2": -3.24, "optB88-vdW": -3.68}, {"member": "methylated amorphous SiO₂ (a model of SiOCH), with 2.8 Si–CH₃ and 1.4 OH per nm²", "note": "[CO₂]H* + RuO₄ → [CO₂]ORuO₂(OH)*, where the inhibitor's group is in square brackets.", "r²SCAN+rVV10": 0.34, "rev-vdW-DF2": 0.35, "optB88-vdW": 0.25, "HSE06-D3(BJ)": 0.29, "ωB97M-V": 0.64}], "agreement": {"margin": 0.1, "all methods": {"on_each_member's_sign": {"agree": 5, "disagree": 0, "too_close_to_tell": 1}, "on_each_pair's_order": {"agree": 12, "disagree": 0, "too_close_to_tell": 3}}, "rev-vdW-DF2 against r²SCAN+rVV10": {"on_each_member's_sign": {"agree": 6, "disagree": 0}, "on_each_pair's_order": {"agree": 12, "disagree": 0, "too_close_to_tell": 3}, "mean_difference": 0.425, "mean_absolute_difference_as_percent_of_the_mean_size": 31.1, "mean_absolute_difference_in_changes_between_members_as_percent_of_their_mean_size": 25.2}, "optB88-vdW against r²SCAN+rVV10": {"on_each_member's_sign": {"agree": 5, "disagree": 0, "too_close_to_tell": 1}, "on_each_pair's_order": {"agree": 13, "disagree": 0, "too_close_to_tell": 2}, "mean_difference": 0.258, "mean_absolute_difference_as_percent_of_the_mean_size": 24.3, "mean_absolute_difference_in_changes_between_members_as_percent_of_their_mean_size": 22.9}, "HSE06-D3(BJ) against r²SCAN+rVV10": {"on_each_member's_sign": {"agree": 3, "disagree": 0}, "on_each_pair's_order": {"agree": 2, "disagree": 0, "too_close_to_tell": 1}, "mean_difference": -0.0167, "mean_absolute_difference_as_percent_of_the_mean_size": 16.9, "mean_absolute_difference_in_changes_between_members_as_percent_of_their_mean_size": 36.4}}}]}